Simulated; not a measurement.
{"material": "Pm-3m PrCd(100) on I4₁/a SrMoO₄(001)", "family": "metals on semiconductors and insulators", "design": {"substrate": "SrMoO4", "film": "PrCd", "fit": 1}, "method": "One abrupt interface between two stoichiometric slabs in vacuum, at 0 K, with the film strained to the substrate. Indices are on the axes of each space group's standard setting. Each crystal was relaxed beforehand in r²SCAN+rVV10 in VASP. The learned potential PET-MAD ranked its faces and endings, and with D3 chose the arrangement, and but for magnetic metals and some other magnets set the film's thinning and inner displacements and each slab's far face, which DFT holds as they are. r²SCAN+rVV10 in our DFT code (PAW, 480 eV, dipole correction) relaxed up to 6 Å on each side of the interface, and the same atoms of each slab alone, for up to three pairs of endings. The values are those of the pair with the highest work of separation less the cost of its two cuts, which is the potential's less what the bare slabs gain in DFT. Band edges are those of the unstrained bulk crystals in HSE06, plus any spin–orbit shift from r²SCAN in VASP, lined up by the atoms' potentials in each slab's middle, and followed to the interface along any field there.", "check_against_measurements": {"summary": "The barriers were compared with published measurements on 249 pairs, whatever face was measured and with a pair's two barriers related by its measured gap, and were 0.45 eV off for electrons and 0.53 for holes (root mean square), with the largest misses on wide gaps. Their differences between two substrates under one metal beat predicting none, though for electrons only narrowly without the gaps of over 5 eV, but those between two metals on one substrate didn't: they were 0.44 eV off against 0.38, though 70% of those measured at 0.2 eV or more had the right sign. The works were compared with those of 62 pairs, mostly from liquid drops on ceramics or glass and then raised by 28% (the median by which the solid metals' calculated surface energies exceed their liquids' measured surface tensions), and were 0.76 J/m² too high on average, most of all on nitrides, SiC and diamond, and their differences were worse than predicting none (1.04 against 0.54 J/m²). The dipole is unchecked. Where two metals' barriers were calculated to differ by 0.65 eV or more, the measured difference was typically a third of that, so a ranking of metals is the calculation's, and may not hold in real contacts. The 25 electron barriers that were calculated at 0.6 eV or less, with 1.5 eV or more for holes, were 0.5 eV too low on average. About a fifth of the library was added after this comparison: most of its magnets, ordered alloys and semimetals, every crystal of over 24 atoms, and those with Pr, Nd or a noble gas. Eleven electron barriers with those metals, seven of them Cr's, were then 0.77 eV off, or 0.43 without Cr on BN, which was 2.2 eV too low. Three more were stopped unfinished.", "properties": {"electron barrier": {"bar": "missed, with an error in a change of substrate of 0.63 eV, against a bar of 0.40 and 1.31 for predicting no change", "least_change_taken_as_resolved": "0.65 eV"}, "hole barrier": {"bar": "missed, with an error in a change of substrate of 0.80 eV, against a bar of 0.40 and 1.71 for predicting no change", "least_change_taken_as_resolved": "0.8 eV"}}, "failed": {"a barrier's change between two metals on one substrate": "an error of 0.44 eV, against a bar of 0.40 and 0.38 for predicting no change", "work of separation": "an error in a change of 1.04 J/m², against a bar of 0.45 and 0.54 for predicting no change"}}, "known_limit": "Against measurements of liquid metals on crystals with a gap, this method's works of separation did worse than predicting no change. They are those of ideal, clean faces, and can be many times the measured ones, above all on diamond, SiC and nitrides. Our DFT code often warns that a k-mesh, which is shifted off Γ, lacks the crystal's symmetry. For 107 bulk crystals with that warning, the HSE06 gaps were within 0.1 eV of VASP's. Its effect on the slabs is untested.", "warnings": ["The 4f electrons of Pr are held in the core, as for a trivalent atom, by pslibrary's PAW files with an added f projector that was set by agreement with VASP.", "Nothing tests how far the two crystals would react in time, or whether this interface could be grown. Other faces, endings or oxygen contents can give very different values."], "caution": "Some of these results are doubtful; see the notes after them.", "substrate": {"formula": "SrMoO4", "space_group": "I4_1/a", "lattice_lengths_A": [5.392, 5.392, 11.893], "face": "(001)", "cells_in_the_ending": 1, "outer_planes_before_relaxing": "O₂, SrMo at 1.0 Å, O₂ at 2.0 Å, O₂ at 3.0 Å", "on_the_relaxed_bare_face": "each element's outermost atom lies at a depth of 0.0 Å for O, 1.0 Å for Sr and 1.0 Å for Mo", "hse06_gap_eV": 5.18, "r2scan_rvv10_gap_without_spin_orbit_coupling_eV": 4.1, "spin_orbit_coupling_included": true, "bare_ionisation_energy_eV": 8.22, "bare_electron_affinity_eV": 3.04}, "film": {"formula": "PrCd", "space_group": "Pm-3m", "lattice_lengths_A": [3.85, 3.85, 3.85], "face": "(100)", "cells_in_the_ending": 1, "outer_planes_before_relaxing": "Pr, Cd at 1.9 Å", "on_the_relaxed_bare_face": "each element's outermost atom lies at a depth of 0.0 Å for Pr and 1.8 Å for Cd", "note": "The lattice lengths are the unstrained crystal's, and the bare levels the strained film's.", "bare_work_function_eV": 2.97}, "fit": "2 cells of PrCd(100) on 1 of SrMoO₄(001), with [01-1] along [100], in 29.1 Å² and 54 atoms; the film is strained by −1.0% and −1.0% in the plane and +1.9% along its normal", "values": {"electron_barrier_eV": 0.42, "hole_barrier_eV": 4.77, "work_of_separation_J_per_m2": 1.72, "shortest_distance_across_A": 2.35, "interface_dipole_eV": -0.49}, "standard_errors": {"electron_barrier_eV": 0.2, "hole_barrier_eV": 0.2, "interface_dipole_eV": 0.2}, "definitions": {"electron_barrier_eV": "The substrate's conduction edge less the Fermi level.", "hole_barrier_eV": "The Fermi level less the substrate's valence edge.", "work_of_separation_J_per_m2": "The energy to part the interface into two relaxed slabs, with the film still strained.", "shortest_distance_across_A": "The shortest distance between an atom of the substrate and one of the film.", "interface_dipole_eV": "How far joining raises the film's levels against the substrate's, from where a common vacuum level puts them.", "standard_errors": "Rough allowances for tied endings, a field in a slab, charge in r²SCAN's bands or a semimetal's gap on the k-mesh. They aren't statistical, and leave out the method's own error."}, "search": ["the learned potential PET-MAD, with D3's dispersion, relaxed 32 placings of 2 pairs of endings, and has a work of separation of 1.83 J/m² for this one", "SrMoO₄ ends, before relaxing and in one cell of its face, in O₂, SrMo at 1.0 Å, O₂ at 2.0 Å, O₂ at 3.0 Å", "PrCd ends, before relaxing and in one cell of its face, in Pr, Cd at 1.9 Å", "the potential has no spin, and was given La in place of Pr"], "other_endings": ["in the same DFT with PrCd ending in Cd, Pr at 1.9 Å, which ranks 1.22 J/m² behind: electron barrier 0.42 eV, hole barrier 4.76 eV, dipole +0.48 eV and work of separation 0.54 J/m², with a bare work function of 3.95 eV for PrCd and Cd–O nearest across (its joined cell's furthest atom, of Cd, moved 0.14 Å; less sure, for charge in r²SCAN's own bands)"], "bonding": "shortest distance across 2.35 Å (Pr–O, the film's atom first); contacts within 1.17 times their covalent radii and 0.7 Å of both atoms' shortest: Pr–O 13.8 per nm² at 2.35–2.45 Å", "structure": {"cell_A": [[5.392, 0.0, 0.0], [0.0, 5.392, 0.0], [0.0, 0.0, 44.8]], "symbols": "O O Sr Mo O O O O Sr Mo O O O O Sr Mo O O O O Sr Mo O O O O Sr Mo O O O O Sr Mo O O O O Sr Mo O O Cd Pr Cd Pr Cd Pr Cd Pr Cd Pr Cd Pr", "substrate_atoms": 42, "positions_from_the_learned_potential_A": [[0.83, 4.21, 6.81], [4.55, 1.18, 6.82], [2.69, 2.7, 7.78], [5.39, 0.0, 7.8], [4.1, 4.54, 8.72], [1.29, 0.85, 8.72], [1.27, 3.49, 9.74], [4.12, 1.9, 9.74], [2.69, 0.0, 10.71], [5.39, 2.7, 10.7], [4.63, 3.95, 11.69], [0.76, 1.44, 11.69], [3.46, 1.42, 12.71], [1.93, 3.97, 12.71], [5.39, 5.39, 13.69], [2.7, 2.7, 13.69], [1.42, 1.93, 14.67], [3.97, 3.46, 14.67], [3.97, 0.76, 15.68], [1.42, 4.63, 15.68], [5.39, 2.7, 16.66], [2.7, 5.39, 16.66], [1.93, 1.27, 17.64], [3.46, 4.12, 17.64], [0.76, 4.12, 18.66], [4.63, 1.27, 18.66], [2.7, 2.7, 19.64], [5.39, 5.39, 19.64], [4.12, 4.63, 20.62], [1.27, 0.76, 20.62], [1.2, 3.56, 21.64], [4.19, 1.84, 21.65], [2.69, 0.0, 22.55], [0.0, 2.7, 22.6], [4.4, 3.77, 23.66], [0.98, 1.62, 23.66], [3.53, 1.19, 24.7], [1.83, 4.18, 24.63], [0.0, 5.39, 25.32], [2.68, 2.7, 25.22], [1.53, 1.71, 26.58], [3.85, 3.68, 26.56], [0.0, 0.0, 37.99], [5.39, 2.7, 36.07], [0.0, 0.01, 34.04], [5.39, 2.7, 32.07], [0.01, 0.0, 29.89], [0.0, 2.7, 28.01], [2.7, 2.7, 37.99], [2.7, 0.0, 36.07], [2.7, 2.71, 34.04], [2.7, 0.01, 31.98], [2.69, 2.72, 30.09], [2.69, 5.39, 27.77]], "relaxed_positions_A": [[0.83, 4.21, 6.81], [4.55, 1.18, 6.82], [2.69, 2.7, 7.78], [5.39, 0.0, 7.8], [4.1, 4.54, 8.72], [1.29, 0.85, 8.72], [1.27, 3.49, 9.74], [4.12, 1.9, 9.74], [2.69, 0.0, 10.71], [5.39, 2.7, 10.7], [4.63, 3.95, 11.69], [0.76, 1.44, 11.69], [3.46, 1.42, 12.71], [1.93, 3.97, 12.71], [5.39, 5.39, 13.69], [2.7, 2.7, 13.69], [1.42, 1.93, 14.67], [3.97, 3.46, 14.67], [3.97, 0.76, 15.68], [1.42, 4.63, 15.68], [5.39, 2.7, 16.66], [2.7, 5.39, 16.66], [1.93, 1.27, 17.64], [3.46, 4.12, 17.64], [0.76, 4.12, 18.66], [4.63, 1.27, 18.66], [2.7, 2.7, 19.64], [5.39, 5.39, 19.64], [4.12, 4.63, 20.62], [1.27, 0.76, 20.62], [1.2, 3.54, 21.62], [4.13, 1.88, 21.61], [2.71, -0.04, 22.6], [-0.01, 2.67, 22.59], [4.39, 3.7, 23.71], [0.85, 1.4, 23.5], [3.52, 1.14, 24.75], [1.75, 3.98, 24.51], [0.08, 5.39, 25.36], [2.82, 2.74, 25.24], [1.62, 1.81, 26.56], [3.89, 3.73, 26.59], [0.06, 0.05, 37.75], [5.45, 2.75, 35.83], [0.06, 0.06, 33.8], [5.46, 2.76, 31.97], [0.06, 0.07, 29.91], [0.08, 2.77, 28.07], [2.76, 2.75, 37.75], [2.76, 0.05, 35.83], [2.76, 2.76, 33.8], [2.76, 0.06, 31.87], [2.77, 2.76, 30.08], [2.76, 5.48, 27.88]], "largest_force_eV_per_A": 0.075}, "notes_on_the_results": {"warnings": ["The Fermi level has reached r²SCAN's own conduction band, whose carriers hold it back, so the barriers are less sure. The edges are read just behind the relaxed atoms."]}, "run_times": ["structure search with the learned potential PET-MAD and D3 (54 atoms): 164 s on 16 vCPUs (AMD EPYC).", "r²SCAN+rVV10 potentials and edges of a bulk crystal in our DFT code (12 atoms): 10 s on 16 vCPUs (Intel Xeon).", "HSE06 band edges of a bulk crystal in our DFT code (12 atoms): 11 s on 16 vCPUs (AMD EPYC).", "r²SCAN+rVV10 relaxation of a slab in our DFT code, 3 runs (42 to 54 atoms): 51 to 497 s each on 16 vCPUs (Intel Xeon).", "r²SCAN+rVV10 single point of a slab in our DFT code, 3 runs (42 to 54 atoms): 57 to 108 s each on 16 vCPUs (Intel Xeon).", "r²SCAN+rVV10 relaxation of a slab in our DFT code, 2 runs (12 atoms): 142 to 249 s each on 16 vCPUs (Intel Xeon).", "r²SCAN+rVV10 single point of a slab in our DFT code, 2 runs (12 atoms): 39 to 63 s each on 16 vCPUs (Intel Xeon)."]}